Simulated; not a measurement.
{"material": "F-43m CdSe(110) on I4/mmm KAgO(101)", "family": "junctions of semiconductors and insulators", "design": {"substrate": "KAgO", "film": "CdSe F-43m", "fit": 1}, "method": "One abrupt interface between two stoichiometric slabs in vacuum, at 0 K, with the film strained to the substrate. Indices are on the axes of each space group's standard setting. Each crystal was relaxed beforehand in r²SCAN+rVV10 in VASP. The learned potential PET-MAD ranked its faces and endings, and with D3 chose the arrangement, and but for magnetic metals and some other magnets set the film's thinning and inner displacements and each slab's far face, which DFT holds as they are. r²SCAN+rVV10 in our DFT code (PAW, 480 eV, dipole correction) relaxed up to 6 Å on each side of the interface, and the same atoms of each slab alone, for up to three pairs of endings. The values are those of the pair with the highest work of separation less the cost of its two cuts, which is the potential's less what the bare slabs gain in DFT. Band edges are those of the unstrained bulk crystals in HSE06, plus any spin–orbit shift from r²SCAN in VASP, lined up by the atoms' potentials in each slab's middle, and followed to the interface along any field there.", "check_against_measurements": {"summary": "The valence offsets were compared with published measurements on 103 pairs, whatever face was measured, and the conduction offsets on 40, many of them derived from measured gaps. They were 0.91 and 0.93 eV off (root mean square). Half of the valence offsets were within 0.38 eV, but 19 missed by over 1 eV, and the worst by 3.9 eV. Sorted afterwards, those with a face that is said to be made neutral by a partly filled plane, or with a warning of a field, did no better than predicting no change, and those with a gap of over 6 eV were about 1.2 eV off. The work and the dipole are unchecked. About a fifth of the library was added after this comparison: most of its magnets, ordered alloys and semimetals, every crystal of over 24 atoms, and those with Pr, Nd or a noble gas.", "properties": {"valence offset": {"bar": "missed, with a mean error in a change of 0.92 eV, against a bar of 0.35 and 1.76 for predicting no change", "least_change_taken_as_resolved": "0.95 eV"}, "conduction offset": {"bar": "missed, with a mean error in a change of 0.70 eV, against a bar of 0.35 and 1.42 for predicting no change", "least_change_taken_as_resolved": "0.95 eV"}}}, "known_limit": "Our DFT code often warns that a k-mesh, which is shifted off Γ, lacks the crystal's symmetry. For 107 bulk crystals with that warning, the HSE06 gaps were within 0.1 eV of VASP's. Its effect on the slabs is untested.", "warnings": ["Nothing tests how far the two crystals would react in time, or whether this interface could be grown. Other faces, endings or oxygen contents can give very different values."], "caution": "Some of these results are doubtful; see the notes after them.", "substrate": {"formula": "KAgO", "space_group": "I4/mmm", "lattice_lengths_A": [9.773, 9.773, 5.406], "face": "(101)", "cells_in_the_ending": 1, "outer_planes_before_relaxing": "K, O at 1.0 Å, KAg₂ at 1.6 Å, O₂ at 2.4 Å (the cut goes through a plane of K₂, and leaves it partly filled, with K)", "on_the_relaxed_bare_face": "each element's outermost atom lies at a depth of 0.0 Å for K, 0.9 Å for O and 1.5 Å for Ag", "hse06_gap_eV": 2.96, "r2scan_rvv10_gap_without_spin_orbit_coupling_eV": 1.88, "spin_orbit_coupling_included": true, "bare_ionisation_energy_eV": 3.68, "bare_electron_affinity_eV": 0.72}, "film": {"formula": "CdSe", "space_group": "F-43m", "lattice_lengths_A": [6.111, 6.111, 6.111], "face": "(110)", "cells_in_the_ending": 1, "outer_planes_before_relaxing": "CdSe, CdSe at 2.2 Å", "on_the_relaxed_bare_face": "each element's outermost atom lies at a depth of 0.0 Å for Se and 0.7 Å for Cd", "note": "The lattice lengths are the unstrained crystal's, and the bare levels the strained film's.", "hse06_gap_eV": 1.39, "r2scan_rvv10_gap_without_spin_orbit_coupling_eV": 1.01, "spin_orbit_coupling_included": true, "bare_ionisation_energy_eV": 6.17, "bare_electron_affinity_eV": 4.78}, "fit": "4 cells of CdSe(110) on 2 of KAgO(101), with [1-1-2] along [1-1-1], in 109.1 Å² and 184 atoms; the film is strained by +4.8% and −1.4% in the plane and −1.7% along its normal", "values": {"valence_offset_eV": -0.13, "conduction_offset_eV": -1.7, "work_of_separation_J_per_m2": 0.57, "shortest_distance_across_A": 2.2, "interface_dipole_eV": 2.36, "alignment": "between types I and II, as the two valence edges are nearly level"}, "standard_errors": {}, "definitions": {"valence_offset_eV": "The film's valence edge less the substrate's.", "conduction_offset_eV": "The film's conduction edge less the substrate's.", "work_of_separation_J_per_m2": "The energy to part the interface into two relaxed slabs, with the film still strained.", "shortest_distance_across_A": "The shortest distance between an atom of the substrate and one of the film.", "interface_dipole_eV": "How far joining raises the film's levels against the substrate's, from where a common vacuum level puts them."}, "search": ["the learned potential PET-MAD, with D3's dispersion, relaxed 32 placings, and has a work of separation of 0.63 J/m² for this one", "KAgO ends, before relaxing and in one cell of its face, in K, O at 1.0 Å, KAg₂ at 1.6 Å, O₂ at 2.4 Å (the cut goes through a plane of K₂, and leaves it partly filled, with K)", "CdSe ends, before relaxing and in one cell of its face, in CdSe, CdSe at 2.2 Å"], "other_endings": [], "bonding": "shortest distance across 2.20 Å (Cd–O, the film's atom first); contacts within 1.17 times their covalent radii and 0.7 Å of both atoms' shortest: Cd–O 1.8 per nm² at 2.20–2.28 Å, Cd–Ag 1.8 per nm² at 2.83–2.86 Å, Se–K 8.2 per nm² at 3.11–3.64 Å, Cd–K 1.8 per nm² at 3.66–3.74 Å", "structure": {"cell_A": [[7.42, 0.0, 0.0], [1.969, 14.709, 0.0], [0.0, 0.0, 56.0]], "symbols": "K O K Ag Ag O O Ag Ag K O K K O K Ag Ag O O Ag Ag K O K K O K Ag Ag O O Ag Ag K O K K O K Ag Ag O O Ag Ag K O K K O K Ag Ag O O Ag Ag K O K K O K Ag Ag O O Ag Ag K O K K O K Ag Ag O O Ag Ag K O K K O K Ag Ag O O Ag Ag K O K Cd Se Cd Se Cd Se Cd Se Cd Se Cd Se Cd Se Cd Se Cd Se Cd Se Cd Se Cd Se Cd Se Cd Se Cd Se Cd Se Cd Se Cd Se Cd Se Cd Se Cd Se Cd Se Cd Se Cd Se Cd Se Cd Se Cd Se Cd Se Cd Se Cd Se Cd Se Cd Se Cd Se Cd Se Cd Se Cd Se Cd Se Cd Se Cd Se Cd Se Cd Se Cd Se Cd Se Cd Se", "substrate_atoms": 96, "positions_from_the_learned_potential_A": [[4.74, 2.21, 7.4], [5.08, 4.41, 8.37], [1.49, 1.38, 9.0], [6.96, 4.11, 9.07], [5.0, 6.35, 8.94], [1.42, 3.82, 9.8], [4.0, 0.96, 9.57], [5.9, 0.68, 10.35], [1.42, 5.77, 10.43], [3.86, 3.48, 10.56], [0.37, 0.36, 11.1], [2.87, 0.2, 12.05], [0.55, 2.82, 12.11], [3.02, 2.64, 13.04], [7.97, 6.97, 13.59], [4.92, 2.37, 13.73], [3.0, 4.57, 13.73], [6.83, 2.13, 14.44], [3.02, 6.49, 14.44], [4.92, 6.25, 15.14], [6.85, 4.05, 15.14], [1.88, 1.64, 15.29], [6.83, 5.98, 15.84], [1.88, 5.8, 16.8], [6.0, 1.09, 16.8], [1.05, 0.92, 17.77], [6.0, 5.25, 18.32], [2.95, 0.64, 18.46], [1.03, 2.84, 18.46], [4.86, 0.41, 19.17], [1.05, 4.76, 19.17], [2.95, 4.53, 19.87], [4.88, 2.33, 19.87], [8.31, 7.27, 20.02], [4.85, 4.25, 20.58], [7.31, 4.12, 21.55], [5.08, 6.73, 21.55], [7.52, 6.52, 22.55], [3.97, 3.72, 23.21], [2.03, 6.38, 23.25], [6.41, 1.1, 23.11], [3.96, 6.27, 23.87], [6.4, 3.0, 23.88], [0.9, 2.75, 24.5], [2.81, 0.48, 24.52], [6.33, 5.54, 24.79], [2.8, 2.41, 25.2], [5.33, 2.03, 26.13], [5.73, 9.56, 7.4], [6.07, 11.76, 8.37], [2.48, 8.73, 9.0], [7.94, 11.47, 9.07], [5.99, 13.7, 8.94], [2.4, 11.17, 9.8], [4.99, 8.32, 9.57], [6.88, 8.04, 10.35], [2.4, 13.12, 10.43], [4.85, 10.83, 10.56], [1.35, 7.72, 11.1], [3.85, 7.55, 12.05], [1.53, 10.18, 12.11], [4.0, 9.99, 13.04], [8.95, 14.33, 13.59], [5.91, 9.72, 13.73], [3.98, 11.92, 13.73], [7.81, 9.48, 14.44], [4.0, 13.84, 14.44], [5.91, 13.6, 15.14], [7.83, 11.4, 15.14], [2.86, 9.0, 15.29], [7.81, 13.33, 15.84], [2.86, 13.16, 16.8], [6.98, 8.44, 16.8], [2.03, 8.27, 17.77], [6.98, 12.6, 18.32], [3.94, 8.0, 18.46], [2.01, 10.2, 18.46], [5.84, 7.76, 19.17], [2.03, 12.12, 19.17], [3.94, 11.88, 19.87], [5.86, 9.68, 19.87], [9.3, 14.63, 20.02], [5.83, 11.59, 20.58], [8.32, 11.38, 21.5], [5.97, 14.05, 21.49], [8.43, 13.89, 22.41], [5.08, 10.74, 23.15], [2.92, 13.56, 23.05], [7.54, 8.47, 23.23], [4.8, 13.26, 23.82], [7.62, 10.4, 23.84], [2.0, 10.11, 24.84], [3.99, 8.06, 24.83], [7.29, 12.84, 24.53], [4.02, 9.98, 25.64], [3.62, 12.48, 26.09], [1.53, 3.06, 47.88], [3.73, 4.26, 48.6], [4.91, 3.39, 46.43], [5.01, 0.7, 46.28], [1.2, 3.37, 44.15], [3.66, 4.37, 44.23], [4.89, 3.41, 42.08], [5.0, 0.72, 42.08], [1.18, 3.41, 39.96], [3.64, 4.4, 39.96], [4.89, 3.41, 37.83], [5.0, 0.72, 37.83], [1.18, 3.41, 35.71], [3.64, 4.4, 35.71], [4.89, 3.41, 33.59], [5.0, 0.72, 33.59], [1.17, 3.41, 31.44], [3.64, 4.43, 31.52], [5.04, 3.67, 29.45], [4.73, 0.86, 29.47], [1.87, 3.02, 27.2], [3.94, 4.57, 27.26], [3.88, 6.74, 47.88], [6.07, 7.94, 48.6], [7.26, 7.06, 46.43], [7.36, 4.37, 46.28], [3.55, 7.05, 44.15], [6.01, 8.04, 44.23], [7.24, 7.09, 42.08], [7.35, 4.4, 42.08], [3.53, 7.09, 39.96], [5.98, 8.08, 39.96], [7.24, 7.09, 37.83], [7.35, 4.4, 37.83], [3.53, 7.09, 35.71], [5.98, 8.08, 35.71], [7.24, 7.09, 33.59], [7.35, 4.4, 33.59], [3.63, 7.11, 31.54], [6.1, 8.05, 31.38], [7.44, 6.89, 29.34], [7.6, 4.23, 29.13], [4.0, 7.14, 27.56], [6.49, 7.76, 27.07], [6.23, 10.42, 47.88], [8.42, 11.61, 48.6], [2.18, 10.74, 46.43], [2.29, 8.05, 46.28], [5.9, 10.72, 44.15], [8.36, 11.72, 44.23], [2.16, 10.76, 42.08], [2.27, 8.08, 42.08], [5.87, 10.76, 39.96], [8.33, 11.76, 39.96], [2.16, 10.76, 37.83], [2.27, 8.08, 37.83], [5.87, 10.76, 35.71], [8.33, 11.76, 35.71], [2.16, 10.76, 33.59], [2.27, 8.08, 33.59], [5.83, 10.74, 31.42], [8.28, 11.77, 31.46], [2.08, 10.69, 29.36], [2.4, 8.07, 29.38], [5.61, 10.18, 27.17], [8.04, 11.54, 27.29], [8.57, 14.09, 47.88], [1.38, 0.58, 48.6], [4.53, 14.42, 46.43], [4.64, 11.73, 46.28], [8.24, 14.4, 44.15], [1.32, 0.69, 44.23], [4.51, 14.44, 42.08], [4.62, 11.76, 42.08], [8.22, 14.44, 39.96], [1.29, 0.72, 39.96], [4.51, 14.44, 37.83], [4.62, 11.76, 37.83], [8.22, 14.44, 35.71], [1.29, 0.72, 35.71], [4.51, 14.44, 33.59], [4.62, 11.76, 33.59], [8.16, 14.44, 31.5], [1.22, 0.71, 31.51], [4.33, 14.36, 29.38], [4.56, 11.66, 29.22], [8.2, 13.91, 28.22], [0.92, 0.51, 27.32]], "relaxed_positions_A": [[4.74, 2.21, 7.4], [5.08, 4.41, 8.37], [1.49, 1.38, 9.0], [6.96, 4.11, 9.07], [5.0, 6.35, 8.94], [1.42, 3.82, 9.8], [4.0, 0.96, 9.57], [5.9, 0.68, 10.35], [1.42, 5.77, 10.43], [3.86, 3.48, 10.56], [0.37, 0.36, 11.1], [2.87, 0.2, 12.05], [0.55, 2.82, 12.11], [3.02, 2.64, 13.04], [7.97, 6.97, 13.59], [4.92, 2.37, 13.73], [3.0, 4.57, 13.73], [6.83, 2.13, 14.44], [3.02, 6.49, 14.44], [4.92, 6.25, 15.14], [6.85, 4.05, 15.14], [1.88, 1.64, 15.29], [6.83, 5.98, 15.84], [1.88, 5.8, 16.8], [6.0, 1.09, 16.8], [1.05, 0.92, 17.77], [6.0, 5.25, 18.32], [2.95, 0.64, 18.46], [1.03, 2.84, 18.46], [4.86, 0.41, 19.17], [1.05, 4.76, 19.17], [2.95, 4.53, 19.87], [4.88, 2.33, 19.87], [8.31, 7.27, 20.02], [4.85, 4.25, 20.59], [7.32, 4.12, 21.53], [5.06, 6.75, 21.52], [7.51, 6.53, 22.56], [3.97, 3.71, 23.16], [2.02, 6.38, 23.25], [6.41, 1.1, 23.1], [3.96, 6.27, 23.87], [6.4, 3.0, 23.88], [0.9, 2.74, 24.5], [2.8, 0.5, 24.51], [6.33, 5.55, 24.76], [2.81, 2.43, 25.2], [5.32, 2.04, 26.1], [5.73, 9.56, 7.4], [6.07, 11.76, 8.37], [2.48, 8.73, 9.0], [7.94, 11.47, 9.07], [5.99, 13.7, 8.94], [2.4, 11.17, 9.8], [4.99, 8.32, 9.57], [6.88, 8.04, 10.35], [2.4, 13.12, 10.43], [4.85, 10.83, 10.56], [1.35, 7.72, 11.1], [3.85, 7.55, 12.05], [1.53, 10.18, 12.11], [4.0, 9.99, 13.04], [8.95, 14.33, 13.59], [5.91, 9.72, 13.73], [3.98, 11.92, 13.73], [7.81, 9.48, 14.44], [4.0, 13.84, 14.44], [5.91, 13.6, 15.14], [7.83, 11.4, 15.14], [2.86, 9.0, 15.29], [7.81, 13.33, 15.84], [2.86, 13.16, 16.8], [6.98, 8.44, 16.8], [2.03, 8.27, 17.77], [6.98, 12.6, 18.32], [3.94, 8.0, 18.46], [2.01, 10.2, 18.46], [5.84, 7.76, 19.17], [2.03, 12.12, 19.17], [3.94, 11.88, 19.87], [5.86, 9.68, 19.87], [9.3, 14.63, 20.02], [5.84, 11.59, 20.6], [8.32, 11.36, 21.49], [5.95, 14.06, 21.47], [8.43, 13.89, 22.4], [5.06, 10.74, 23.11], [2.92, 13.57, 23.06], [7.52, 8.47, 23.25], [4.8, 13.28, 23.82], [7.59, 10.4, 23.87], [1.99, 10.09, 24.85], [3.97, 8.06, 24.81], [7.28, 12.84, 24.49], [4.02, 9.98, 25.64], [3.62, 12.48, 26.06], [1.54, 3.06, 47.88], [3.74, 4.25, 48.6], [4.92, 3.38, 46.43], [5.02, 0.69, 46.29], [1.21, 3.36, 44.15], [3.68, 4.36, 44.24], [4.9, 3.4, 42.09], [5.01, 0.72, 42.09], [1.19, 3.4, 39.96], [3.65, 4.4, 39.96], [4.9, 3.4, 37.84], [5.01, 0.72, 37.84], [1.19, 3.4, 35.72], [3.65, 4.4, 35.72], [4.9, 3.4, 33.59], [5.01, 0.72, 33.59], [1.19, 3.39, 31.44], [3.65, 4.43, 31.54], [5.04, 3.65, 29.45], [4.73, 0.85, 29.49], [1.86, 3.04, 27.18], [3.94, 4.58, 27.29], [3.89, 6.73, 47.88], [6.09, 7.93, 48.6], [7.27, 7.06, 46.43], [7.37, 4.37, 46.29], [3.56, 7.04, 44.15], [6.02, 8.04, 44.24], [7.25, 7.08, 42.09], [7.36, 4.4, 42.09], [3.54, 7.08, 39.96], [5.99, 8.07, 39.96], [7.25, 7.08, 37.84], [7.36, 4.4, 37.84], [3.54, 7.08, 35.72], [5.99, 8.07, 35.72], [7.25, 7.08, 33.59], [7.36, 4.4, 33.59], [3.64, 7.11, 31.52], [6.11, 8.05, 31.41], [7.43, 6.89, 29.36], [7.6, 4.22, 29.15], [3.98, 7.17, 27.5], [6.5, 7.74, 27.1], [6.24, 10.41, 47.88], [8.43, 11.61, 48.6], [2.2, 10.74, 46.43], [2.3, 8.04, 46.29], [5.91, 10.72, 44.15], [8.37, 11.72, 44.24], [2.18, 10.76, 42.09], [2.28, 8.07, 42.09], [5.89, 10.76, 39.96], [8.34, 11.75, 39.96], [2.18, 10.76, 37.84], [2.28, 8.07, 37.84], [5.89, 10.76, 35.72], [8.34, 11.75, 35.72], [2.18, 10.76, 33.59], [2.28, 8.07, 33.59], [5.83, 10.74, 31.4], [8.29, 11.76, 31.48], [2.08, 10.69, 29.34], [2.41, 8.07, 29.38], [5.66, 10.18, 27.09], [8.05, 11.55, 27.28], [8.59, 14.09, 47.88], [1.39, 0.58, 48.6], [4.54, 14.41, 46.43], [4.65, 11.72, 46.29], [8.26, 14.4, 44.15], [1.33, 0.68, 44.24], [4.52, 14.44, 42.09], [4.63, 11.75, 42.09], [8.23, 14.44, 39.96], [1.3, 0.72, 39.96], [4.52, 14.44, 37.84], [4.63, 11.75, 37.84], [8.23, 14.44, 35.72], [1.3, 0.72, 35.72], [4.52, 14.44, 33.59], [4.63, 11.75, 33.59], [8.16, 14.44, 31.49], [1.22, 0.7, 31.53], [4.33, 14.33, 29.38], [4.57, 11.65, 29.22], [8.23, 13.92, 28.22], [0.93, 0.52, 27.34]], "largest_force_eV_per_A": 0.052}, "notes_on_the_results": {"warnings": ["KAgO's bare levels, and so the dipole, are those of its partly filled plane, and may be far from a real surface's. So may the line-up, where the crystals hardly bond.", "The joined cell has rearranged, moving an atom of K in KAgO by 3.7 Å, and another search could end elsewhere."]}, "run_times": ["structure search with the learned potential PET-MAD and D3 (184 atoms): 337 s on 16 vCPUs (AMD EPYC).", "r²SCAN+rVV10 potentials and edges of a bulk crystal in our DFT code, 2 runs (2 to 12 atoms): 6 to 13 s each on 16 vCPUs (AMD EPYC, Intel Xeon).", "HSE06 band edges of a bulk crystal in our DFT code, 2 runs (2 to 12 atoms): 11 to 20 s each on 16 vCPUs (AMD EPYC, Intel Xeon).", "r²SCAN+rVV10 relaxation of a slab in our DFT code, 3 runs (88 to 184 atoms): 122 to 565 s each on 16 vCPUs (Intel Xeon).", "r²SCAN+rVV10 single point of a slab in our DFT code, 3 runs (88 to 184 atoms): 143 to 741 s each on 16 vCPUs (Intel Xeon)."]}